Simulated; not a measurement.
{"material": "P6₃/mmc Li₃P(10-11) on P2₁/c HfO₂(10-1)", "family": "junctions of semiconductors and insulators", "design": {"substrate": "HfO2", "film": "Li3P", "fit": 1}, "method": "One abrupt interface between two stoichiometric slabs in vacuum, at 0 K, with the film strained to the substrate. Indices are on the axes of each space group's standard setting. Each crystal was relaxed beforehand in r²SCAN+rVV10 in VASP. The learned potential PET-MAD ranked its faces and endings, and with D3 chose the arrangement, and but for magnetic metals and some other magnets set the film's thinning and inner displacements and each slab's far face, which DFT holds as they are. r²SCAN+rVV10 in our DFT code (PAW, 480 eV, dipole correction) relaxed up to 6 Å on each side of the interface, and the same atoms of each slab alone, for up to three pairs of endings. The values are those of the pair with the highest work of separation less the cost of its two cuts, which is the potential's less what the bare slabs gain in DFT. Band edges are those of the unstrained bulk crystals in HSE06, plus any spin–orbit shift from r²SCAN in VASP, lined up by the atoms' potentials in each slab's middle, and followed to the interface along any field there.", "check_against_measurements": {"summary": "The valence offsets were compared with published measurements on 103 pairs, whatever face was measured, and the conduction offsets on 40, many of them derived from measured gaps. They were 0.91 and 0.93 eV off (root mean square). Half of the valence offsets were within 0.38 eV, but 19 missed by over 1 eV, and the worst by 3.9 eV. Sorted afterwards, those with a face that is said to be made neutral by a partly filled plane, or with a warning of a field, did no better than predicting no change, and those with a gap of over 6 eV were about 1.2 eV off. The work and the dipole are unchecked. About a fifth of the library was added after this comparison: most of its magnets, ordered alloys and semimetals, every crystal of over 24 atoms, and those with Pr, Nd or a noble gas.", "properties": {"valence offset": {"bar": "missed, with a mean error in a change of 0.92 eV, against a bar of 0.35 and 1.76 for predicting no change", "least_change_taken_as_resolved": "0.95 eV"}, "conduction offset": {"bar": "missed, with a mean error in a change of 0.70 eV, against a bar of 0.35 and 1.42 for predicting no change", "least_change_taken_as_resolved": "0.95 eV"}}}, "warnings": ["Nothing tests how far the two crystals would react in time, or whether this interface could be grown. Other faces, endings or oxygen contents can give very different values."], "caution": "Some of these results are doubtful; see the notes after them.", "substrate": {"formula": "HfO2", "space_group": "P2_1/c", "lattice_lengths_A": [5.093, 5.17, 5.267], "face": "(10-1)", "cells_in_the_ending": 1, "outer_planes_before_relaxing": "O, HfO at 0.7 Å, HfO at 1.1 Å, O₂ at 1.9 Å (the cut goes through a plane of O₂, and leaves it partly filled, with O)", "on_the_relaxed_bare_face": "each element's outermost atom lies at a depth of 0.0 Å for O and 1.0 Å for Hf", "hse06_gap_eV": 5.67, "r2scan_rvv10_gap_without_spin_orbit_coupling_eV": 4.57, "spin_orbit_coupling_included": true, "bare_ionisation_energy_eV": 7.58, "bare_electron_affinity_eV": 1.92}, "film": {"formula": "Li3P", "space_group": "P6_3/mmc", "lattice_lengths_A": [4.221, 4.221, 7.534], "face": "(10-11)", "cells_in_the_ending": 1, "outer_planes_before_relaxing": "Li, Li₂ at 0.5 Å, P at 1.1 Å, P at 1.6 Å", "on_the_relaxed_bare_face": "each element's outermost atom lies at a depth of 0.0 Å for Li and 0.9 Å for P", "note": "The lattice lengths are the unstrained crystal's, and the bare levels the strained film's.", "hse06_gap_eV": 1.28, "r2scan_rvv10_gap_without_spin_orbit_coupling_eV": 1.05, "spin_orbit_coupling_included": false, "bare_ionisation_energy_eV": 3.38, "bare_electron_affinity_eV": 2.1}, "fit": "2 cells of Li₃P(10-11) on 2 of HfO₂(10-1), with [1-210] along [111], in 69.3 Å² and 232 atoms; the film is strained by +0.3% and −2.2% in the plane and +0.5% along its normal", "values": {"valence_offset_eV": 3.11, "conduction_offset_eV": -1.27, "work_of_separation_J_per_m2": 1.88, "shortest_distance_across_A": 1.8, "interface_dipole_eV": -1.09, "alignment": "straddling (type I), with the lower conduction edge in Li₃P and the higher valence edge in Li₃P"}, "standard_errors": {"work_of_separation_J_per_m2": 0.02, "valence_offset_eV": 0.07, "conduction_offset_eV": 0.07, "interface_dipole_eV": 0.14, "shortest_distance_across_A": 0.01}, "definitions": {"valence_offset_eV": "The film's valence edge less the substrate's.", "conduction_offset_eV": "The film's conduction edge less the substrate's.", "work_of_separation_J_per_m2": "The energy to part the interface into two relaxed slabs, with the film still strained.", "shortest_distance_across_A": "The shortest distance between an atom of the substrate and one of the film.", "interface_dipole_eV": "How far joining raises the film's levels against the substrate's, from where a common vacuum level puts them.", "standard_errors": "Rough allowances for tied endings, a field in a slab, charge in r²SCAN's bands or a semimetal's gap on the k-mesh. They aren't statistical, and leave out the method's own error."}, "search": ["the learned potential PET-MAD, with D3's dispersion, relaxed 96 placings of 3 pairs of endings, and has a work of separation of 1.96 J/m² for this one", "HfO₂ ends, before relaxing and in one cell of its face, in O, HfO at 0.7 Å, HfO at 1.1 Å, O₂ at 1.9 Å (the cut goes through a plane of O₂, and leaves it partly filled, with O)", "Li₃P ends, before relaxing and in one cell of its face, in Li, Li₂ at 0.5 Å, P at 1.1 Å, P at 1.6 Å"], "other_endings": ["in the same DFT with Li₃P ending in Li, Li₂ at 1.1 Å, P at 1.6 Å, P at 2.2 Å, which ranks 0.03 J/m² behind: valence offset +2.97 eV, conduction offset −1.41 eV, dipole −1.37 eV and work of separation 1.92 J/m², with a bare ionisation energy of 3.24 eV for Li₃P and Li–O nearest across (its joined cell's furthest atom, of Li, moved 2.59 Å; less sure, for a rearranged joined cell)", "in the same DFT with Li₃P ending in Li, P at 1.1 Å, Li at 1.6 Å, Li at 2.2 Å (the cut goes through a plane of Li₂, and leaves it partly filled, with Li), which ranks 0.68 J/m² behind: valence offset +3.73 eV, conduction offset −0.65 eV, dipole −0.01 eV and work of separation 1.34 J/m², with a bare ionisation energy of 3.84 eV for Li₃P and Li–O nearest across (its joined cell's furthest atom, of Li, moved 2.20 Å; less sure, for a rearranged joined cell and the start of a reaction or of mixing)", "another pair of endings ties with the first, in this ranking or in the potential's alone, so its values could have come first"], "bonding": "shortest distance across 1.80 Å (Li–O, the film's atom first); contacts within 1.17 times their covalent radii and 0.7 Å of both atoms' shortest: Li–O 14.4 per nm² at 1.80–2.01 Å, P–Hf 4.3 per nm² at 2.63–2.87 Å", "structure": {"cell_A": [[5.17, 6.701, 0.0], [-5.17, 6.701, 0.0], [0.0, 0.0, 56.0]], "symbols": "O Hf O O Hf O O Hf O O Hf O O Hf O O Hf O O Hf O O Hf O O Hf O O Hf O O Hf O O Hf O O Hf O O Hf O O Hf O O Hf O O Hf O O Hf O O Hf O O Hf O O Hf O O Hf O O Hf O O Hf O O Hf O O Hf O O Hf O O Hf O O Hf O O Hf O O Hf O O Hf O O Hf O O Hf O O Hf O O Hf O O Hf O O Hf O O Hf O O Hf O Li Li Li P P Li Li Li Li Li Li P P Li Li Li Li Li Li P P Li Li Li Li Li Li P P Li Li Li Li Li Li P P Li Li Li Li Li Li P P Li Li Li Li Li Li P P Li Li Li Li Li Li P P Li Li Li Li Li Li P P Li Li Li Li Li Li P P Li Li Li Li Li Li P P Li Li Li Li Li Li P P Li Li Li Li Li Li P P Li Li Li Li Li Li P P Li Li Li", "substrate_atoms": 120, "positions_from_the_learned_potential_A": [[-0.41, 12.57, 6.79], [-0.17, 7.64, 7.72], [-1.22, 9.59, 7.69], [1.23, 2.55, 7.91], [0.09, 4.4, 8.1], [0.97, 6.37, 8.74], [-1.67, 7.42, 8.95], [-2.43, 9.39, 9.39], [-1.32, 11.38, 9.6], [1.33, 4.21, 9.93], [2.38, 6.15, 10.15], [-3.46, 8.09, 10.67], [-0.88, 9.22, 10.87], [-0.22, 11.1, 11.51], [3.93, 6.39, 11.66], [1.25, 5.92, 11.93], [0.21, 1.22, 12.04], [0.85, 3.14, 12.7], [-1.74, 10.94, 12.86], [2.8, 6.17, 13.5], [-1.33, 8.15, 13.64], [-3.84, 7.67, 13.9], [-2.8, 9.64, 14.04], [1.74, 4.88, 14.68], [4.32, 5.98, 14.84], [-0.21, 7.91, 15.47], [-1.25, 9.89, 15.61], [1.25, 2.71, 15.88], [0.21, 4.68, 16.02], [0.85, 6.62, 16.65], [-1.74, 7.72, 16.81], [-2.37, 9.66, 17.45], [-1.33, 11.63, 17.59], [1.33, 4.45, 17.85], [2.37, 6.43, 17.99], [-3.43, 8.36, 18.63], [-0.85, 9.46, 18.79], [-0.21, 11.4, 19.42], [3.92, 6.67, 19.56], [1.25, 6.19, 19.83], [0.21, 1.47, 19.97], [0.85, 3.4, 20.6], [3.43, 4.5, 20.76], [2.79, 6.43, 21.41], [-1.33, 8.4, 21.56], [-3.86, 7.92, 21.81], [2.37, 3.2, 21.9], [1.67, 5.11, 22.51], [4.22, 6.27, 22.91], [-0.18, 8.19, 23.39], [-1.24, 10.12, 23.51], [1.3, 2.93, 23.76], [0.17, 4.95, 23.92], [-4.16, 6.88, 24.53], [-1.32, 8.1, 25.15], [-2.43, 10.0, 25.26], [3.86, 5.11, 25.59], [1.33, 4.72, 25.61], [2.32, 6.63, 25.87], [-3.41, 8.69, 26.37], [-0.41, 5.87, 6.79], [-0.17, 0.94, 7.72], [-1.22, 2.89, 7.69], [1.23, 9.25, 7.91], [0.09, 11.1, 8.1], [-4.2, 6.37, 8.74], [3.5, 7.42, 8.95], [2.74, 9.39, 9.39], [-1.32, 4.68, 9.6], [1.33, 10.91, 9.93], [-2.79, 6.15, 10.15], [1.71, 8.09, 10.67], [-0.88, 2.51, 10.87], [-0.22, 4.4, 11.51], [-1.24, 6.39, 11.66], [-3.92, 5.92, 11.93], [0.21, 7.92, 12.04], [0.85, 9.84, 12.7], [-1.74, 4.24, 12.86], [-2.37, 6.17, 13.5], [3.84, 8.15, 13.64], [1.33, 7.67, 13.9], [2.37, 9.64, 14.04], [-3.43, 4.88, 14.68], [-0.85, 5.98, 14.84], [-0.21, 1.21, 15.47], [-1.25, 3.19, 15.61], [1.25, 9.41, 15.88], [0.21, 11.38, 16.02], [-4.32, 6.62, 16.65], [3.43, 7.72, 16.81], [2.8, 9.66, 17.45], [-1.33, 4.93, 17.59], [1.33, 11.15, 17.85], [-2.8, 6.43, 17.99], [1.74, 8.36, 18.63], [-0.85, 2.76, 18.79], [-0.21, 4.7, 19.42], [-1.25, 6.67, 19.56], [-3.92, 6.19, 19.83], [0.21, 8.17, 19.97], [0.85, 10.11, 20.6], [-1.74, 4.5, 20.76], [-2.39, 6.44, 21.39], [3.84, 8.4, 21.59], [1.32, 7.94, 21.81], [2.35, 9.92, 21.95], [-3.5, 5.13, 22.54], [-0.98, 6.3, 22.88], [-0.21, 1.46, 23.41], [-1.26, 3.38, 23.6], [1.29, 9.68, 23.81], [0.25, 11.65, 24.01], [1.01, 6.85, 24.39], [3.81, 8.02, 25.15], [-2.37, 3.23, 25.49], [-1.29, 5.2, 25.53], [1.39, 11.43, 25.76], [-2.73, 6.66, 25.93], [1.58, 8.56, 26.26], [-2.45, 9.01, 49.21], [-1.05, 5.22, 48.89], [-0.57, 2.18, 49.14], [-3.33, 4.31, 48.3], [0.96, 3.67, 47.98], [-2.55, 6.39, 47.32], [-1.7, 3.04, 47.13], [-2.46, 9.01, 46.67], [0.14, 1.62, 46.38], [1.83, 11.03, 45.64], [0.18, 4.26, 45.66], [-3.35, 7.01, 45.09], [-1.58, 2.95, 44.57], [-2.44, 8.98, 44.03], [-1.57, 5.63, 44.03], [0.16, 1.6, 43.48], [0.16, 4.27, 42.92], [-3.28, 6.95, 42.37], [-2.41, 3.59, 42.38], [1.91, 2.92, 41.82], [-1.53, 5.59, 41.27], [0.2, 1.56, 40.72], [-1.51, 8.26, 40.72], [0.23, 4.24, 40.17], [-2.37, 3.56, 39.62], [1.95, 2.88, 39.06], [-2.35, 6.23, 39.07], [-0.62, 2.2, 38.52], [-1.47, 8.22, 37.97], [0.27, 4.2, 37.42], [-4.03, 7.55, 37.42], [-2.3, 3.52, 36.87], [-2.31, 6.19, 36.31], [-0.57, 2.16, 35.76], [-2.29, 8.86, 35.76], [-0.56, 4.83, 35.21], [-3.99, 7.5, 34.66], [-2.26, 3.48, 34.11], [1.2, 3.48, 34.11], [-2.24, 6.15, 33.56], [-2.25, 8.82, 33.0], [-0.51, 4.79, 32.45], [0.36, 1.44, 32.46], [-3.12, 4.08, 31.92], [1.25, 3.42, 31.38], [-2.31, 6.09, 30.82], [-1.4, 2.74, 30.77], [-2.07, 8.81, 30.44], [0.44, 1.46, 29.75], [-2.99, 4.24, 29.02], [0.24, 4.32, 29.35], [-3.16, 6.59, 28.56], [-1.23, 2.86, 28.13], [-0.16, 8.33, 26.64], [-0.06, 4.8, 26.91], [-0.01, 1.55, 26.58], [0.14, 12.36, 49.21], [1.54, 8.57, 48.89], [2.01, 5.53, 49.14], [-0.74, 7.66, 48.3], [3.55, 7.02, 47.98], [0.03, 9.74, 47.32], [0.88, 6.39, 47.13], [0.12, 12.36, 46.67], [2.73, 4.97, 46.38], [-0.75, 7.67, 45.64], [2.77, 7.61, 45.66], [-0.76, 10.36, 45.09], [1.01, 6.3, 44.57], [0.14, 12.33, 44.03], [1.02, 8.98, 44.03], [2.75, 4.95, 43.48], [2.74, 7.62, 42.92], [-0.7, 10.3, 42.37], [0.18, 6.95, 42.38], [4.49, 6.27, 41.82], [1.06, 8.94, 41.27], [2.79, 4.91, 40.72], [1.08, 11.61, 40.72], [2.81, 7.59, 40.17], [0.22, 6.91, 39.62], [4.54, 6.23, 39.06], [0.24, 9.58, 39.07], [1.97, 5.55, 38.52], [1.12, 11.57, 37.97], [2.85, 7.55, 37.42], [-1.45, 10.9, 37.42], [0.29, 6.87, 36.87], [0.28, 9.54, 36.31], [2.01, 5.51, 35.76], [0.3, 12.21, 35.76], [2.03, 8.18, 35.21], [-1.41, 10.85, 34.66], [0.33, 6.83, 34.11], [3.78, 6.83, 34.11], [0.35, 9.5, 33.56], [0.34, 12.17, 33.0], [2.07, 8.14, 32.45], [2.94, 4.79, 32.46], [-0.53, 7.41, 31.92], [3.86, 6.79, 31.39], [0.46, 9.34, 30.74], [1.37, 6.24, 30.8], [0.3, 12.0, 30.18], [2.92, 4.68, 29.64], [-0.63, 7.31, 29.13], [3.4, 7.28, 29.05], [-0.6, 9.86, 28.65], [1.41, 6.22, 28.29], [-0.01, 11.57, 27.05], [1.61, 8.69, 28.08], [-2.89, 8.98, 28.06]], "relaxed_positions_A": [[-0.41, 12.57, 6.79], [-0.17, 7.64, 7.72], [-1.22, 9.59, 7.69], [1.23, 2.55, 7.91], [0.09, 4.4, 8.1], [0.97, 6.37, 8.74], [-1.67, 7.42, 8.95], [-2.43, 9.39, 9.39], [-1.32, 11.38, 9.6], [1.33, 4.21, 9.93], [2.38, 6.15, 10.15], [-3.46, 8.09, 10.67], [-0.88, 9.22, 10.87], [-0.22, 11.1, 11.51], [3.93, 6.39, 11.66], [1.25, 5.92, 11.93], [0.21, 1.22, 12.04], [0.85, 3.14, 12.7], [-1.74, 10.94, 12.86], [2.8, 6.17, 13.5], [-1.33, 8.15, 13.64], [-3.84, 7.67, 13.9], [-2.8, 9.64, 14.04], [1.74, 4.88, 14.68], [4.32, 5.98, 14.84], [-0.21, 7.91, 15.47], [-1.25, 9.89, 15.61], [1.25, 2.71, 15.88], [0.21, 4.68, 16.02], [0.85, 6.62, 16.65], [-1.74, 7.72, 16.81], [-2.37, 9.66, 17.45], [-1.33, 11.63, 17.59], [1.33, 4.45, 17.85], [2.37, 6.43, 17.99], [-3.43, 8.36, 18.63], [-0.85, 9.46, 18.79], [-0.21, 11.4, 19.42], [3.92, 6.67, 19.56], [1.25, 6.19, 19.83], [0.21, 1.47, 19.97], [0.85, 3.4, 20.6], [3.43, 4.5, 20.76], [2.79, 6.43, 21.42], [-1.32, 8.4, 21.55], [-3.85, 7.92, 21.8], [2.37, 3.2, 21.91], [1.67, 5.11, 22.5], [4.22, 6.27, 22.9], [-0.18, 8.2, 23.39], [-1.24, 10.13, 23.5], [1.3, 2.94, 23.75], [0.17, 4.95, 23.92], [-4.15, 6.89, 24.51], [-1.31, 8.09, 25.13], [-2.43, 10.0, 25.26], [3.88, 5.11, 25.58], [1.35, 4.73, 25.6], [2.33, 6.64, 25.87], [-3.39, 8.68, 26.36], [-0.41, 5.87, 6.79], [-0.17, 0.94, 7.72], [-1.22, 2.89, 7.69], [1.23, 9.25, 7.91], [0.09, 11.1, 8.1], [-4.2, 6.37, 8.74], [3.5, 7.42, 8.95], [2.74, 9.39, 9.39], [-1.32, 4.68, 9.6], [1.33, 10.91, 9.93], [-2.79, 6.15, 10.15], [1.71, 8.09, 10.67], [-0.88, 2.51, 10.87], [-0.22, 4.4, 11.51], [-1.24, 6.39, 11.66], [-3.92, 5.92, 11.93], [0.21, 7.92, 12.04], [0.85, 9.84, 12.7], [-1.74, 4.24, 12.86], [-2.37, 6.17, 13.5], [3.84, 8.15, 13.64], [1.33, 7.67, 13.9], [2.37, 9.64, 14.04], [-3.43, 4.88, 14.68], [-0.85, 5.98, 14.84], [-0.21, 1.21, 15.47], [-1.25, 3.19, 15.61], [1.25, 9.41, 15.88], [0.21, 11.38, 16.02], [-4.32, 6.62, 16.65], [3.43, 7.72, 16.81], [2.8, 9.66, 17.45], [-1.33, 4.93, 17.59], [1.33, 11.15, 17.85], [-2.8, 6.43, 17.99], [1.74, 8.36, 18.63], [-0.85, 2.76, 18.79], [-0.21, 4.7, 19.42], [-1.25, 6.67, 19.56], [-3.92, 6.19, 19.83], [0.21, 8.17, 19.97], [0.85, 10.11, 20.6], [-1.74, 4.5, 20.76], [-2.39, 6.43, 21.41], [3.85, 8.4, 21.58], [1.33, 7.94, 21.8], [2.36, 9.92, 21.96], [-3.49, 5.14, 22.54], [-0.97, 6.3, 22.87], [-0.21, 1.46, 23.42], [-1.26, 3.38, 23.59], [1.28, 9.69, 23.79], [0.25, 11.65, 24.02], [1.03, 6.86, 24.37], [3.83, 8.02, 25.15], [-2.36, 3.23, 25.51], [-1.27, 5.21, 25.53], [1.41, 11.44, 25.75], [-2.73, 6.66, 25.92], [1.58, 8.56, 26.26], [-2.47, 9.04, 49.26], [-1.07, 5.26, 48.93], [-0.6, 2.22, 49.18], [-3.35, 4.35, 48.34], [0.94, 3.7, 48.03], [-2.58, 6.43, 47.37], [-1.73, 3.08, 47.18], [-2.49, 9.04, 46.71], [0.12, 1.65, 46.42], [1.81, 11.06, 45.69], [0.16, 4.3, 45.71], [-3.37, 7.04, 45.14], [-1.6, 2.98, 44.62], [-2.47, 9.01, 44.07], [-1.59, 5.66, 44.08], [0.14, 1.64, 43.53], [0.13, 4.31, 42.97], [-3.31, 6.98, 42.42], [-2.44, 3.63, 42.42], [1.88, 2.95, 41.87], [-1.55, 5.62, 41.32], [0.18, 1.6, 40.77], [-1.53, 8.3, 40.77], [0.2, 4.27, 40.22], [-2.39, 3.59, 39.66], [1.93, 2.91, 39.11], [-2.37, 6.26, 39.12], [-0.64, 2.23, 38.56], [-1.49, 8.25, 38.01], [0.24, 4.23, 37.46], [-4.06, 7.58, 37.46], [-2.32, 3.55, 36.91], [-2.33, 6.22, 36.36], [-0.6, 2.19, 35.8], [-2.31, 8.89, 35.81], [-0.58, 4.87, 35.26], [-4.02, 7.54, 34.71], [-2.28, 3.51, 34.16], [1.17, 3.51, 34.16], [-2.26, 6.19, 33.61], [-2.27, 8.86, 33.05], [-0.54, 4.83, 32.5], [0.33, 1.48, 32.5], [-3.13, 4.11, 31.94], [1.23, 3.44, 31.39], [-2.39, 6.16, 30.87], [-1.41, 2.74, 30.82], [-2.04, 8.88, 30.5], [0.46, 1.47, 29.8], [-2.94, 4.26, 29.07], [0.22, 4.35, 29.38], [-3.22, 6.59, 28.53], [-1.22, 2.88, 28.12], [-0.17, 8.32, 26.65], [-0.04, 4.8, 26.91], [0.02, 1.5, 26.63], [0.11, 12.39, 49.26], [1.51, 8.61, 48.93], [1.99, 5.57, 49.18], [-0.77, 7.7, 48.34], [3.52, 7.05, 48.03], [0.01, 9.78, 47.37], [0.86, 6.43, 47.18], [0.1, 12.39, 46.71], [2.7, 5.0, 46.42], [-0.78, 7.71, 45.69], [2.74, 7.65, 45.71], [-0.79, 10.39, 45.14], [0.98, 6.33, 44.62], [0.12, 12.37, 44.07], [0.99, 9.01, 44.08], [2.72, 4.99, 43.53], [2.72, 7.66, 42.97], [-0.72, 10.33, 42.42], [0.15, 6.98, 42.42], [4.47, 6.3, 41.87], [1.03, 8.97, 41.32], [2.76, 4.95, 40.77], [1.05, 11.65, 40.77], [2.79, 7.62, 40.22], [0.19, 6.94, 39.66], [4.51, 6.26, 39.11], [0.21, 9.61, 39.12], [1.94, 5.58, 38.56], [1.09, 11.61, 38.01], [2.83, 7.58, 37.46], [-1.47, 10.93, 37.46], [0.26, 6.9, 36.91], [0.25, 9.57, 36.36], [1.99, 5.54, 35.8], [0.27, 12.24, 35.81], [2.0, 8.22, 35.26], [-1.43, 10.89, 34.71], [0.3, 6.86, 34.16], [3.76, 6.86, 34.16], [0.32, 9.54, 33.61], [0.31, 12.21, 33.05], [2.05, 8.18, 32.5], [2.92, 4.83, 32.5], [-0.55, 7.43, 31.95], [3.85, 6.82, 31.4], [0.49, 9.32, 30.75], [1.37, 6.29, 30.82], [0.27, 11.98, 30.18], [2.89, 4.68, 29.62], [-0.66, 7.31, 29.13], [3.4, 7.3, 29.07], [-0.61, 9.86, 28.65], [1.42, 6.23, 28.3], [0.01, 11.58, 27.06], [1.61, 8.71, 28.08], [-2.88, 8.98, 28.07]], "largest_force_eV_per_A": 0.014}, "notes_on_the_results": {"warnings": ["HfO₂'s bare levels, and so the dipole, are those of its partly filled plane, and may be far from a real surface's. So may the line-up, where the crystals hardly bond.", "The joined cell has rearranged, moving an atom of Li in Li₃P by 2.8 Å, and another search could end elsewhere.", "The crystals have begun to react or mix, and the values include that. These atoms have lost at least half of their shortest bonds to their own crystal, and are bonded to the other: 1 Li of Li₃P (from Li to O)."]}, "run_times": ["structure search with the learned potential PET-MAD and D3 (232 atoms): 1,299 s on 16 vCPUs (AMD EPYC).", "r²SCAN+rVV10 potentials and edges of a bulk crystal in our DFT code, 2 runs (8 to 12 atoms): 4 to 13 s each on 16 vCPUs (AMD EPYC).", "HSE06 band edges of a bulk crystal in our DFT code, 2 runs (8 to 12 atoms): 5 to 9 s each on 16 vCPUs (AMD EPYC).", "r²SCAN+rVV10 relaxation of a slab in our DFT code, 7 runs (112 to 232 atoms): 69 to 759 s each on 16 vCPUs (Intel Xeon).", "r²SCAN+rVV10 single point of a slab in our DFT code, 6 runs (112 to 232 atoms): 67 to 655 s each on 16 vCPUs (Intel Xeon).", "r²SCAN+rVV10 single point of a slab in our DFT code (232 atoms): 290 s on 60 vCPUs (Intel Xeon)."]}